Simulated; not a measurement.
{"material": "amorphous Ge₃₄Sb₁₁Se₅₅", "family": "chalcogenide glasses", "design": {"Ge": 34, "As": 0, "Sb": 11, "Si": 0, "Ga": 0, "chalcogens": {"Se": 100}}, "nominal_atomic_percent": {"Ge": 34, "Sb": 11, "Se": 55.0}, "method": "One small cell of this glass, which a learned potential quenched from the melt. r²SCAN-D3 in the DFT code relaxed the atoms without spin, in a cell whose volume the potential had set, and HSE06 was run on the result. A gap lies between a cell's highest filled and lowest empty levels at Γ. The gap without tail states leaves about four orbitals per hundred atoms out of each band. The formation energy is from the elements' crystals, with no correction. The quench is many orders of magnitude faster than any real melt's, and the glass has no hydrogen or pores, so a deposited film may be denser or lighter. This composition may crystallise or unmix when it is really melted. In tests r²SCAN-D3 lowered the potential's resting cells by 20 to 75 meV/atom, so the potential's structures are approximate.", "check_against_measurements": "None of these values has been checked against measurements.", "atoms_in_the_cell": {"Ge": 27, "Sb": 10, "Se": 44}, "shows_crystalline_order": false, "formation_energy_ev_per_atom": -0.145, "r2scan_gap_ev": 0.75, "r2scan_gap_without_tail_states_ev": 1.532, "hse06_gap_ev": 1.097, "hse06_gap_without_tail_states_ev": 1.919, "relaxation": {"converged": true, "steps": 24, "energy_change_ev": -2.137, "largest_force_left_ev_per_angstrom": 0.034}, "structure_from_the_learned_potential": {"cubic_cell_side_angstrom": 13.262, "positions_angstrom": {"Ge": [[7.705, 8.817, 6.941], [4.914, 9.419, 3.566], [10.914, 12.807, 8.826], [1.242, 1.124, 5.894], [4.688, 0.996, 0.491], [9.686, 2.544, 10.434], [13.133, 10.167, 8.549], [7.695, 6.987, 5.187], [2.136, 3.146, 12.617], [0.036, 6.462, 9.081], [6.896, 1.868, 2.274], [5.793, 1.804, 5.654], [7.048, 11.241, 1.597], [7.894, 5.457, 2.8], [1.42, 4.083, 2.812], [9.068, 7.011, 12.807], [7.185, 0.056, 8.43], [6.436, 5.747, 8.97], [6.273, 10.851, 6.728], [11.261, 1.958, 6.291], [1.936, 9.006, 10.792], [11.061, 7.706, 6.986], [4.489, 13.116, 4.295], [12.579, 10.249, 2.303], [10.797, 12.456, 12.542], [5.447, 6.143, 2.634], [10.064, 4.67, 6.709]], "Sb": [[1.624, 7.864, 1.895], [5.579, 8.223, 11.777], [7.396, 10.549, 12.19], [4.174, 3.778, 2.467], [10.756, 12.921, 3.285], [2.497, 12.641, 11.319], [3.414, 2.772, 9.109], [2.59, 4.753, 7.12], [3.231, 6.647, 10.657], [10.707, 3.818, 0.786]], "Se": [[12.567, 12.483, 1.34], [10.528, 6.481, 5.029], [9.923, 9.727, 7.293], [7.309, 8.039, 9.161], [11.165, 1.851, 12.342], [4.367, 3.827, 5.313], [1.379, 9.951, 3.432], [4.367, 3.877, 12.848], [5.048, 7.187, 4.821], [11.595, 1.99, 8.804], [2.616, 0.664, 7.784], [2.266, 0.669, 3.8], [7.867, 12.62, 6.258], [12.497, 8.345, 0.92], [12.814, 8.516, 10.537], [10.704, 5.478, 12.043], [4.87, 7.972, 1.186], [9.601, 9.203, 11.996], [10.691, 6.109, 8.751], [7.989, 3.668, 0.894], [6.98, 6.091, 12.13], [7.765, 2.544, 4.447], [5.087, 13.106, 11.655], [12.57, 12.979, 6.0], [2.338, 10.365, 8.894], [8.768, 0.086, 10.26], [8.548, 13.19, 1.652], [1.122, 6.248, 3.86], [7.559, 5.078, 6.717], [10.604, 10.367, 3.585], [2.357, 10.403, 12.682], [4.744, 12.073, 1.974], [12.467, 12.283, 10.681], [2.088, 0.916, 0.324], [4.141, 6.787, 8.183], [5.621, 11.628, 8.921], [1.172, 3.079, 10.466], [9.138, 7.316, 1.867], [4.088, 11.056, 5.62], [0.692, 4.637, 0.518], [0.187, 3.256, 5.88], [0.176, 7.957, 7.0], [6.387, 2.237, 8.08], [7.307, 9.972, 3.62]]}}, "structure_relaxed_by_dft": {"cubic_cell_side_angstrom": 13.262, "positions_angstrom": {"Ge": [[7.867, 8.899, 6.711], [4.694, 9.659, 3.412], [11.056, 12.735, 9.001], [1.458, 0.868, 6.068], [4.695, 1.019, 0.06], [9.657, 2.578, 10.361], [12.985, 10.005, 8.583], [7.527, 6.992, 5.03], [1.983, 3.095, 12.613], [0.147, 6.384, 9.391], [6.612, 2.167, 2.257], [5.934, 2.187, 5.837], [7.137, 11.32, 1.52], [7.64, 5.51, 2.69], [1.33, 3.646, 2.916], [9.268, 7.075, 13.046], [7.418, 0.273, 8.413], [6.413, 6.101, 8.966], [6.802, 11.118, 6.491], [11.438, 1.651, 6.382], [2.004, 9.109, 10.667], [10.997, 7.459, 7.109], [4.687, 0.092, 3.914], [12.634, 9.965, 2.333], [10.747, 12.583, 12.766], [5.24, 6.342, 2.381], [9.515, 4.519, 7.047]], "Sb": [[1.568, 7.399, 2.358], [5.681, 8.536, 11.942], [7.644, 10.647, 12.22], [4.117, 3.925, 2.181], [10.707, 12.488, 3.494], [2.277, 12.69, 10.939], [3.486, 2.935, 9.184], [2.555, 4.794, 7.115], [2.858, 6.624, 10.297], [10.555, 3.853, 0.891]], "Se": [[12.513, 12.301, 1.494], [10.398, 6.126, 5.265], [10.116, 9.661, 7.076], [7.072, 8.458, 8.926], [11.134, 1.931, 12.392], [4.055, 3.745, 5.311], [1.393, 9.762, 3.57], [4.167, 4.035, 12.779], [4.912, 7.275, 4.589], [11.643, 1.93, 8.876], [3.14, 0.721, 7.79], [2.205, 0.184, 3.911], [8.319, 12.992, 6.225], [12.757, 8.125, 0.903], [12.908, 8.54, 10.732], [10.727, 5.427, 12.108], [4.385, 8.083, 0.915], [9.842, 9.327, 12.526], [10.17, 6.152, 8.865], [7.768, 3.784, 0.7], [7.139, 6.448, 12.212], [7.747, 3.369, 4.126], [4.861, 0.067, 11.096], [12.838, 12.716, 6.475], [2.257, 10.559, 8.801], [8.785, 0.204, 10.371], [8.556, 13.206, 2.144], [0.669, 5.744, 4.062], [7.097, 5.312, 6.703], [10.495, 9.925, 3.378], [2.492, 10.544, 12.49], [4.816, 11.999, 1.617], [12.392, 12.131, 11.011], [2.121, 0.852, 0.236], [4.116, 6.861, 8.024], [6.131, 11.594, 8.746], [1.159, 2.952, 10.414], [9.695, 6.69, 2.104], [4.648, 11.342, 5.478], [0.518, 4.423, 0.644], [0.331, 2.941, 5.997], [0.137, 7.79, 7.204], [6.643, 2.491, 8.298], [7.234, 9.692, 3.214]]}}, "run_times": ["a learned potential's quench at 0.5 K/ps in LAMMPS, 4 melts to a run, 4 runs (400 atoms): 4,387 to 7,030 s each on 4 vCPUs (AMD EPYC, Intel Xeon).", "a learned potential's quench of 6 small cells in LAMMPS (78 atoms): 319 s on 4 vCPUs (AMD EPYC).", "r²SCAN-D3 relaxation, 6 runs (78 to 81 atoms): 242 to 557 s each on 16 vCPUs (AMD EPYC, Intel Xeon).", "r²SCAN-D3 single point, 6 runs (78 to 81 atoms): 9 to 28 s each on 16 vCPUs (AMD EPYC, Intel Xeon).", "HSE06 single point, 6 runs (78 to 81 atoms): 30 to 52 s each on 16 vCPUs (AMD EPYC, Intel Xeon)."]}